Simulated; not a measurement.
{"material": "Fm-3m NbC(100) on F-43m CdTe(110)", "family": "metals on semiconductors and insulators", "design": {"substrate": "CdTe", "film": "NbC", "fit": 1}, "method": "One abrupt interface between two stoichiometric slabs in vacuum, at 0 K, with the film strained to the substrate. Indices are on the axes of each space group's standard setting. Each crystal was relaxed beforehand in r²SCAN+rVV10 in VASP. The learned potential PET-MAD ranked its faces and endings, and with D3 chose the arrangement, and but for magnetic metals and some other magnets set the film's thinning and inner displacements and each slab's far face, which DFT holds as they are. r²SCAN+rVV10 in our DFT code (PAW, 480 eV, dipole correction) relaxed up to 6 Å on each side of the interface, and the same atoms of each slab alone, for up to three pairs of endings. The values are those of the pair with the highest work of separation less the cost of its two cuts, which is the potential's less what the bare slabs gain in DFT. Band edges are those of the unstrained bulk crystals in HSE06, plus any spin–orbit shift from r²SCAN in VASP, lined up by the atoms' potentials in each slab's middle, and followed to the interface along any field there.", "check_against_measurements": {"summary": "The barriers were compared with published measurements on 249 pairs, whatever face was measured and with a pair's two barriers related by its measured gap, and were 0.45 eV off for electrons and 0.53 for holes (root mean square), with the largest misses on wide gaps. Their differences between two substrates under one metal beat predicting none, though for electrons only narrowly without the gaps of over 5 eV, but those between two metals on one substrate didn't: they were 0.44 eV off against 0.38, though 70% of those measured at 0.2 eV or more had the right sign. The works were compared with those of 62 pairs, mostly from liquid drops on ceramics or glass and then raised by 28% (the median by which the solid metals' calculated surface energies exceed their liquids' measured surface tensions), and were 0.76 J/m² too high on average, most of all on nitrides, SiC and diamond, and their differences were worse than predicting none (1.04 against 0.54 J/m²). The dipole is unchecked. Where two metals' barriers were calculated to differ by 0.65 eV or more, the measured difference was typically a third of that, so a ranking of metals is the calculation's, and may not hold in real contacts. The 25 electron barriers that were calculated at 0.6 eV or less, with 1.5 eV or more for holes, were 0.5 eV too low on average. About a fifth of the library was added after this comparison: most of its magnets, ordered alloys and semimetals, every crystal of over 24 atoms, and those with Pr, Nd or a noble gas. Eleven electron barriers with those metals, seven of them Cr's, were then 0.77 eV off, or 0.43 without Cr on BN, which was 2.2 eV too low. Three more were stopped unfinished.", "properties": {"electron barrier": {"bar": "missed, with an error in a change of substrate of 0.63 eV, against a bar of 0.40 and 1.31 for predicting no change", "least_change_taken_as_resolved": "0.65 eV"}, "hole barrier": {"bar": "missed, with an error in a change of substrate of 0.80 eV, against a bar of 0.40 and 1.71 for predicting no change", "least_change_taken_as_resolved": "0.8 eV"}}, "failed": {"a barrier's change between two metals on one substrate": "an error of 0.44 eV, against a bar of 0.40 and 0.38 for predicting no change", "work of separation": "an error in a change of 1.04 J/m², against a bar of 0.45 and 0.54 for predicting no change"}}, "warnings": ["Nothing tests how far the two crystals would react in time, or whether this interface could be grown. Other faces, endings or oxygen contents can give very different values."], "caution": "Some of these results are doubtful; see the notes after them.", "substrate": {"formula": "CdTe", "space_group": "F-43m", "lattice_lengths_A": [6.527, 6.527, 6.527], "face": "(110)", "cells_in_the_ending": 1, "outer_planes_before_relaxing": "CdTe, CdTe at 2.3 Å", "on_the_relaxed_bare_face": "each element's outermost atom lies at a depth of 0.0 Å for Te and 0.8 Å for Cd", "hse06_gap_eV": 1.29, "r2scan_rvv10_gap_without_spin_orbit_coupling_eV": 1.17, "spin_orbit_coupling_included": true, "bare_ionisation_energy_eV": 5.45, "bare_electron_affinity_eV": 4.16}, "film": {"formula": "NbC", "space_group": "Fm-3m", "lattice_lengths_A": [4.475, 4.475, 4.475], "face": "(100)", "cells_in_the_ending": 1, "outer_planes_before_relaxing": "NbC, NbC at 2.2 Å", "on_the_relaxed_bare_face": "each element's outermost atom lies at a depth of 0.0 Å for C and 0.2 Å for Nb", "note": "The lattice lengths are the unstrained crystal's, and the bare levels the strained film's.", "bare_work_function_eV": 3.74}, "fit": "6 cells of NbC(100) on 2 of CdTe(110), with [011] along [001], in 60.2 Å² and 112 atoms; the film is strained by +3.1% and −2.8% in the plane and +0.2% along its normal", "values": {"electron_barrier_eV": 0.31, "hole_barrier_eV": 0.98, "work_of_separation_J_per_m2": 0.62, "shortest_distance_across_A": 2.47, "interface_dipole_eV": -0.73}, "standard_errors": {}, "definitions": {"electron_barrier_eV": "The substrate's conduction edge less the Fermi level.", "hole_barrier_eV": "The Fermi level less the substrate's valence edge.", "work_of_separation_J_per_m2": "The energy to part the interface into two relaxed slabs, with the film still strained.", "shortest_distance_across_A": "The shortest distance between an atom of the substrate and one of the film.", "interface_dipole_eV": "How far joining raises the film's levels against the substrate's, from where a common vacuum level puts them."}, "search": ["the learned potential PET-MAD, with D3's dispersion, relaxed 32 placings, and has a work of separation of 0.64 J/m² for this one", "CdTe ends, before relaxing and in one cell of its face, in CdTe, CdTe at 2.3 Å", "NbC ends, before relaxing and in one cell of its face, in NbC, NbC at 2.2 Å"], "other_endings": [], "bonding": "shortest distance across 2.47 Å (C–Cd, the film's atom first); contacts within 1.17 times their covalent radii and 0.7 Å of both atoms' shortest: C–Cd 3.3 per nm² at 2.47 Å, Nb–Te 5.0 per nm² at 2.96–3.18 Å", "structure": {"cell_A": [[0.0, 6.527, 0.0], [-9.23, 0.0, 0.0], [0.0, 0.0, 48.0]], "symbols": "Cd Te Cd Te Cd Te Cd Te Cd Te Cd Te Cd Te Cd Te Cd Te Cd Te Cd Te Cd Te Cd Te Cd Te Cd Te Cd Te Cd Te Cd Te Cd Te Cd Te Nb C Nb C Nb C Nb C Nb C Nb C Nb C Nb C Nb C Nb C Nb C Nb C Nb C Nb C Nb C Nb C Nb C Nb C Nb C Nb C Nb C Nb C Nb C Nb C Nb C Nb C Nb C Nb C Nb C Nb C Nb C Nb C Nb C Nb C Nb C Nb C", "substrate_atoms": 40, "positions_from_the_learned_potential_A": [[-2.31, 3.73, 7.43], [-4.62, 5.04, 6.62], [-4.62, 6.46, 9.04], [-2.31, 1.58, 9.17], [-2.31, 3.26, 11.43], [-4.62, 4.9, 11.43], [-4.62, 6.53, 13.74], [-2.31, 1.63, 13.74], [-2.31, 3.26, 16.05], [-4.62, 4.9, 16.05], [-4.62, 0.0, 18.36], [-2.31, 1.63, 18.36], [-2.31, 3.26, 20.66], [-4.62, 4.9, 20.66], [-4.62, 0.0, 22.97], [-2.31, 1.63, 22.97], [-2.31, 3.25, 25.26], [-4.57, 4.91, 25.32], [-4.76, 6.43, 27.66], [-2.32, 1.47, 27.43], [-6.93, 3.73, 7.43], [-0.0, 5.04, 6.62], [-0.0, 6.46, 9.04], [-6.93, 1.58, 9.17], [-6.92, 3.26, 11.43], [0.0, 4.9, 11.43], [-9.23, 6.53, 13.74], [-6.92, 1.63, 13.74], [-6.92, 3.26, 16.05], [-9.23, 4.9, 16.05], [0.0, 0.0, 18.36], [-6.92, 1.63, 18.36], [-6.92, 3.26, 20.66], [0.0, 4.9, 20.66], [0.0, 0.0, 22.97], [-6.92, 1.63, 22.97], [-6.93, 3.45, 25.09], [-0.06, 4.91, 25.32], [-9.1, 6.42, 27.67], [-6.93, 1.61, 27.21], [-8.46, 3.29, 41.17], [-0.77, 1.66, 41.38], [-0.77, 1.66, 39.05], [-8.46, 3.29, 39.1], [-8.46, 3.29, 36.85], [-0.77, 1.66, 36.85], [-0.77, 1.65, 34.57], [-8.47, 3.29, 34.62], [-8.44, 3.25, 32.38], [-0.78, 1.65, 32.34], [-0.8, 1.69, 30.23], [-8.48, 3.3, 30.04], [-5.38, 3.29, 41.17], [-6.92, 1.66, 41.38], [-6.92, 1.66, 39.05], [-5.38, 3.29, 39.1], [-5.39, 3.29, 36.85], [-6.92, 1.66, 36.85], [-6.92, 1.66, 34.57], [-5.38, 3.29, 34.62], [-5.4, 3.25, 32.38], [-6.93, 1.65, 32.33], [-6.92, 1.73, 30.15], [-5.37, 3.3, 30.04], [-2.31, 3.29, 41.17], [-3.84, 1.66, 41.38], [-3.85, 1.66, 39.05], [-2.31, 3.29, 39.1], [-2.31, 3.29, 36.85], [-3.85, 1.66, 36.85], [-3.86, 1.65, 34.57], [-2.31, 3.29, 34.64], [-2.31, 3.27, 32.44], [-3.84, 1.65, 32.34], [-3.81, 1.69, 30.22], [-2.31, 3.34, 30.14], [-8.46, 0.03, 41.17], [-0.77, 4.92, 41.38], [-0.77, 4.92, 39.05], [-8.46, 0.02, 39.1], [-8.46, 0.02, 36.85], [-0.77, 4.92, 36.85], [-0.76, 4.93, 34.57], [-8.46, 0.02, 34.6], [-8.45, 0.07, 32.36], [-0.75, 4.92, 32.38], [-0.78, 4.9, 30.32], [-8.48, 0.01, 30.0], [-5.38, 0.03, 41.17], [-6.92, 4.92, 41.38], [-6.92, 4.92, 39.05], [-5.38, 0.02, 39.1], [-5.39, 0.02, 36.85], [-6.92, 4.92, 36.85], [-6.93, 4.92, 34.55], [-5.39, 0.02, 34.6], [-5.4, 0.07, 32.36], [-6.92, 4.92, 32.32], [-6.92, 4.89, 30.25], [-5.36, 0.01, 30.0], [-2.31, 0.03, 41.17], [-3.84, 4.92, 41.38], [-3.85, 4.92, 39.05], [-2.31, 0.02, 39.1], [-2.31, 0.02, 36.85], [-3.85, 4.92, 36.85], [-3.85, 4.92, 34.58], [-2.31, 0.02, 34.64], [-2.31, 0.04, 32.42], [-3.86, 4.92, 32.38], [-3.83, 4.9, 30.32], [-2.31, 6.49, 30.18]], "relaxed_positions_A": [[-2.31, 3.73, 7.43], [-4.62, 5.04, 6.62], [-4.62, 6.46, 9.04], [-2.31, 1.58, 9.17], [-2.31, 3.26, 11.43], [-4.62, 4.9, 11.43], [-4.62, 6.53, 13.74], [-2.31, 1.63, 13.74], [-2.31, 3.26, 16.05], [-4.62, 4.9, 16.05], [-4.62, 0.0, 18.36], [-2.31, 1.63, 18.36], [-2.31, 3.26, 20.66], [-4.62, 4.9, 20.66], [-4.62, 0.0, 22.97], [-2.31, 1.63, 22.97], [-2.31, 3.22, 25.3], [-4.56, 4.9, 25.3], [-4.78, 6.48, 27.64], [-2.31, 1.47, 27.48], [-6.93, 3.73, 7.43], [-0.0, 5.04, 6.62], [-0.0, 6.46, 9.04], [-6.93, 1.58, 9.17], [-6.92, 3.26, 11.43], [0.0, 4.9, 11.43], [-9.23, 6.53, 13.74], [-6.92, 1.63, 13.74], [-6.92, 3.26, 16.05], [-9.23, 4.9, 16.05], [0.0, 0.0, 18.36], [-6.92, 1.63, 18.36], [-6.92, 3.26, 20.66], [0.0, 4.9, 20.66], [0.0, 0.0, 22.97], [-6.92, 1.63, 22.97], [-6.92, 3.45, 25.09], [-0.05, 4.9, 25.3], [-9.07, 6.48, 27.64], [-6.93, 1.7, 27.27], [-8.46, 3.3, 41.19], [-0.77, 1.66, 41.4], [-0.77, 1.66, 39.07], [-8.46, 3.29, 39.13], [-8.46, 3.29, 36.87], [-0.77, 1.66, 36.87], [-0.78, 1.67, 34.61], [-8.46, 3.3, 34.66], [-8.45, 3.22, 32.44], [-0.77, 1.66, 32.39], [-0.8, 1.67, 30.27], [-8.47, 3.3, 30.14], [-5.38, 3.3, 41.19], [-6.92, 1.66, 41.4], [-6.92, 1.66, 39.07], [-5.38, 3.29, 39.13], [-5.39, 3.29, 36.87], [-6.92, 1.66, 36.87], [-6.92, 1.66, 34.61], [-5.39, 3.3, 34.66], [-5.4, 3.22, 32.44], [-6.92, 1.66, 32.39], [-6.92, 1.69, 30.23], [-5.38, 3.3, 30.14], [-2.31, 3.3, 41.19], [-3.84, 1.66, 41.4], [-3.85, 1.66, 39.07], [-2.31, 3.29, 39.13], [-2.31, 3.29, 36.87], [-3.85, 1.66, 36.87], [-3.84, 1.67, 34.61], [-2.31, 3.3, 34.68], [-2.31, 3.25, 32.47], [-3.85, 1.66, 32.39], [-3.82, 1.67, 30.27], [-2.31, 3.33, 30.2], [-8.46, 0.03, 41.19], [-0.77, 4.92, 41.4], [-0.77, 4.92, 39.07], [-8.46, 0.03, 39.13], [-8.46, 0.03, 36.87], [-0.77, 4.92, 36.87], [-0.78, 4.92, 34.62], [-8.46, 0.03, 34.64], [-8.45, 0.1, 32.42], [-0.76, 4.92, 32.39], [-0.78, 4.9, 30.33], [-8.48, 0.0, 30.04], [-5.38, 0.03, 41.19], [-6.92, 4.92, 41.4], [-6.92, 4.92, 39.07], [-5.38, 0.03, 39.13], [-5.39, 0.03, 36.87], [-6.92, 4.92, 36.87], [-6.92, 4.91, 34.6], [-5.38, 0.03, 34.64], [-5.4, 0.1, 32.42], [-6.92, 4.92, 32.36], [-6.92, 4.91, 30.31], [-5.36, 0.0, 30.04], [-2.31, 0.03, 41.19], [-3.84, 4.92, 41.4], [-3.85, 4.92, 39.07], [-2.31, 0.03, 39.13], [-2.31, 0.03, 36.87], [-3.85, 4.92, 36.87], [-3.84, 4.92, 34.62], [-2.31, 0.02, 34.67], [-2.31, 0.08, 32.44], [-3.85, 4.92, 32.39], [-3.83, 4.9, 30.33], [-2.31, 6.52, 30.25]], "largest_force_eV_per_A": 0.037}, "notes_on_the_results": {"known_limit": "Against measurements of liquid metals on crystals with a gap, this method's works of separation did worse than predicting no change. They are those of ideal, clean faces, and can be many times the measured ones, above all on diamond, SiC and nitrides. Our DFT code often warns that a k-mesh, which is shifted off Γ, lacks the crystal's symmetry. For 107 bulk crystals with that warning, the HSE06 gaps were within 0.1 eV of VASP's. Its effect on the slabs is untested. "}, "run_times": ["structure search with the learned potential PET-MAD and D3 (112 atoms): 164 s on 16 vCPUs (AMD EPYC).", "r²SCAN+rVV10 potentials and edges of a bulk crystal in our DFT code (2 atoms): 4 s on 16 vCPUs (AMD EPYC).", "HSE06 band edges of a bulk crystal in our DFT code (2 atoms): 9 s on 16 vCPUs (AMD EPYC).", "r²SCAN+rVV10 relaxation of a slab in our DFT code, 3 runs (40 to 112 atoms): 62 to 660 s each on 16 vCPUs (Intel Xeon).", "r²SCAN+rVV10 single point of a slab in our DFT code, 3 runs (40 to 112 atoms): 91 to 671 s each on 16 vCPUs (AMD EPYC, Intel Xeon)."]}